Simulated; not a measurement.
{"series": "The cleavage of fcc Cu, with F between sites, 1 in 4 cells", "what_changes": "the plane", "about": "These values are gathered from the members' own records, and the series may have further members that aren't given here. A pair of members is compared in the methods that have both. The methods disagree on it if two put it in opposite orders, each by more than any stated margin, and it's otherwise too close to tell if one is within that margin. Signs are counted likewise. A percentage is null where the mean size is within the margin. Agreement between methods doesn't show that they're right.", "quantities": [{"quantity": "the change in the relaxed work of separation, in eV for each guest", "methods_and_checks": ["The work of separation is the energy to part the crystal at a cut, per unit area, and so is the sum of the two new faces' energies. The rigid one moves the two sides apart with no atom relaxed, and the traction is its slope with the opening. The relaxed work's change for each guest is the guest's energy on the new face less that in the crystal, which is the segregation energy in Rice and Wang's theory of embrittlement. A negative one weakens the crystal. The number of guests is fixed, as in a fast fracture, and every cell is neutral. r²SCAN relaxed a member in VASP 6.6.1 (a patched build), and any other functional is a single point on its structures, strained to its own lattice but for HSE06 and r²SCAN+rVV10. Values of this sort haven't been checked against measurements."], "members": [{"member": "(1 1 1)", "r2SCAN": -3.2, "PBEsol": -3.36, "RPBE": -2.92, "r2SCAN+rVV10": -3.29}, {"member": "(1 0 0)", "r2SCAN": -3.24, "PBEsol": -3.43, "RPBE": -2.94, "r2SCAN+rVV10": -3.35}], "agreement": {"margin": 0.03, "all methods": {"on_each_member's_sign": {"agree": 2, "disagree": 0}, "on_each_pair's_order": {"agree": 0, "disagree": 0, "too_close_to_tell": 1}}, "PBEsol against r2SCAN": {"on_each_member's_sign": {"agree": 2, "disagree": 0}, "on_each_pair's_order": {"agree": 1, "disagree": 0}, "mean_difference": -0.175, "mean_absolute_difference_as_percent_of_the_mean_size": 5.4, "mean_absolute_difference_in_changes_between_members_as_percent_of_their_mean_size": 75.0}, "RPBE against r2SCAN": {"on_each_member's_sign": {"agree": 2, "disagree": 0}, "on_each_pair's_order": {"agree": 0, "disagree": 0, "too_close_to_tell": 1}, "mean_difference": 0.29, "mean_absolute_difference_as_percent_of_the_mean_size": 9.0, "mean_absolute_difference_in_changes_between_members_as_percent_of_their_mean_size": 50.0}, "r2SCAN+rVV10 against r2SCAN": {"on_each_member's_sign": {"agree": 2, "disagree": 0}, "on_each_pair's_order": {"agree": 1, "disagree": 0}, "mean_difference": -0.1, "mean_absolute_difference_as_percent_of_the_mean_size": 3.1, "mean_absolute_difference_in_changes_between_members_as_percent_of_their_mean_size": 50.0}}}, {"quantity": "the change in the peak of the rigid traction, in per cent", "methods_and_checks": ["The work of separation is the energy to part the crystal at a cut, per unit area, and so is the sum of the two new faces' energies. The rigid one moves the two sides apart with no atom relaxed, and the traction is its slope with the opening. The relaxed work's change for each guest is the guest's energy on the new face less that in the crystal, which is the segregation energy in Rice and Wang's theory of embrittlement. A negative one weakens the crystal. The number of guests is fixed, as in a fast fracture, and every cell is neutral. r²SCAN relaxed a member in VASP 6.6.1 (a patched build), and any other functional is a single point on its structures, strained to its own lattice but for HSE06 and r²SCAN+rVV10. Values of this sort haven't been checked against measurements."], "members": [{"member": "(1 1 1)", "r2SCAN": -62.3, "PBEsol": -61.0, "RPBE": -71.0, "r2SCAN+rVV10": -57.7}, {"member": "(1 0 0)", "r2SCAN": -30.0, "PBEsol": -28.8, "RPBE": -33.2, "r2SCAN+rVV10": -28.0}], "agreement": {"margin": 1.0, "all methods": {"on_each_member's_sign": {"agree": 2, "disagree": 0}, "on_each_pair's_order": {"agree": 1, "disagree": 0}}, "PBEsol against r2SCAN": {"on_each_member's_sign": {"agree": 2, "disagree": 0}, "on_each_pair's_order": {"agree": 1, "disagree": 0}, "mean_difference": 1.25, "mean_absolute_difference_as_percent_of_the_mean_size": 2.7, "mean_absolute_difference_in_changes_between_members_as_percent_of_their_mean_size": 0.3}, "RPBE against r2SCAN": {"on_each_member's_sign": {"agree": 2, "disagree": 0}, "on_each_pair's_order": {"agree": 1, "disagree": 0}, "mean_difference": -5.95, "mean_absolute_difference_as_percent_of_the_mean_size": 12.9, "mean_absolute_difference_in_changes_between_members_as_percent_of_their_mean_size": 17.0}, "r2SCAN+rVV10 against r2SCAN": {"on_each_member's_sign": {"agree": 2, "disagree": 0}, "on_each_pair's_order": {"agree": 1, "disagree": 0}, "mean_difference": 3.3, "mean_absolute_difference_as_percent_of_the_mean_size": 7.2, "mean_absolute_difference_in_changes_between_members_as_percent_of_their_mean_size": 8.0}}}]}